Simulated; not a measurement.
{"formula": "Ti3Nb2Ge4", "space_group": "Pnma", "property": "Bader charges", "method": {"name": "r²SCAN, with Bader's analysis of the density", "program": "our DFT code", "known_error": "In our tests on over 100 crystals, our DFT code's and VASP's mean charges of an element differed by 0.01 e in the median, and by about 0.3 e at most, in perchlorates, where our DFT code's match a calculation with all the electrons."}, "notes": ["Sites are numbered by element in the order of the structure's list, and are given only where an element's atoms differ by 0.05 e or more.", "A Bader charge is not an oxidation state: in a salt it's usually smaller, and in an alloy it also counts how the atoms share the space.", "Our own script averages the atoms' charges, and gives any maximum of the density on a bond between two like atoms of a non-metal or metalloid to those atoms.", "Electrons between the atoms, as in an electride, count as an atom's unless the density has a maximum there."], "structure": {"cell": {"a": 6.635, "b": 12.9, "c": 6.736}, "sites": [["Ti", "4c", 0.1712, 0.25, 0.0053], ["Ti", "8d", 0.1554, 0.6244, 0.8329], ["Nb", "8d", 0.0176, 0.0923, 0.6762], ["Ge", "4c", 0.0422, 0.25, 0.3853], ["Ge", "4c", 0.3129, 0.25, 0.6485], ["Ge", "8d", 0.1863, 0.0394, 0.0379]], "relaxed_in": "r²SCAN", "starting_structure": "a guess, made by putting other elements into another crystal's structure, and relaxing or resizing it with learned potentials"}, "values": {"mean_charges_e": {"Ti": 1.21, "Nb": 0.91, "Ge": -1.36}, "charges_of_unlike_sites_e": {"Ti1": 1.17, "Ti2": 1.23, "Ge1": -1.44, "Ge2": -1.28, "Ge3": -1.36}, "mean_basin_volumes_Å3": {"Ti": 10.5, "Nb": 16.3, "Ge": 20.0}}, "ground_state": {"method": "r²SCAN", "program": "our DFT code", "energy_above_hull_meV_per_atom": 0, "magnetic_order": "none"}, "run_times": {"this_property": ["Our DFT code, r²SCAN single point with Bader charges (36 atoms, 180 k-points): 2.0 min on 16 vCPUs (Intel Xeon)."]}}